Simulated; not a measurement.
{"formula": "Cs2Cu2CrS4", "space_group": "P4_2/mcm", "property": "magnetic ground state among collinear orders", "method": {"name": "r²SCAN", "program": "dft", "known_error": "On insulators without a U in our tests, it told rightly whether a magnet has a net moment or is an antiferromagnet in 124 of 135, missed measured ordered moments by 0.4 μB on average, and gave an order to 9 of 22 that really have none. Its competing phases and elements may have used any of our builds. Put on one zero, their energies agreed within 0.13 meV per atom in nine of ten, but about one magnetic run in fifty ended in another state."}, "notes": ["The moments are spins alone, and a site's is that within a sphere whose radius is about 0.4 of its atom's shortest bond."], "caution": "Some of these results are doubtful; see the notes after them.", "values": {"magnetic_order": "ferromagnetic", "kind_of_order_is_decided_in_this_method": false, "net_moment_μB_per_formula_unit": 2.0, "magnetisation_T": 0.11, "site_moments_μB": {"Cr": 1.91}, "list_of_orders": [{"order": "parallel spins", "energy_meV_per_magnetic_atom": 0}, {"order": "spins opposed in none of the Cr–Cr pairs at 5.69 Å and half at 6.81 Å", "energy_meV_per_magnetic_atom": 0.3}, {"order": "spins opposed in none of the Cr–Cr pairs at 5.69 Å and all at 6.81 Å", "energy_meV_per_magnetic_atom": 0.7}, {"order": "spins opposed in half of the Cr–Cr pairs at 5.69 Å and none at 6.81 Å", "energy_meV_per_magnetic_atom": 1.7}, {"order": "spins opposed in all of the Cr–Cr pairs at 5.69 Å and none at 6.81 Å", "energy_meV_per_magnetic_atom": 2.3}]}, "structure": {"cell": {"a": 5.69, "c": 13.614}, "sites": [["Cs", "4i", 0.2623, 0.2623, 0], ["Cu", "4e", 0, 0.5, 0.25], ["Cr", "2b", 0, 0, 0.25], ["S", "8o", 0.2309, 0.2309, 0.3376]], "relaxed_in": "r²SCAN", "starting_structure": "a guess, made by putting other elements into another crystal's structure, and relaxing or resizing it with learned potentials"}, "ground_state": {"method": "r²SCAN", "program": "dft", "energy_above_hull_meV_per_atom": 0}, "notes_on_the_results": {"notes": ["By their coarse meshes of k-points, the list's energies can be several meV off.", "The magnetic order is undecided, since the lowest states are too close to rank with confidence. One of them has opposed spins and no net moment, and the values are for another.", "This is the lowest state found from ten collinear starts. The list's distances and energies, per Cr, are from rougher runs with fewer k-points, on the structure relaxed from parallel spins. With the full k-points, and relaxed only where that promised a gain, the best other state of short period (spins opposed in none of the pairs at 5.69 Å and all at 6.81 Å) lies 0.7 meV per Cr higher. An order that turns over less often, as with two layers up and two down, or unevenly, as with one spin in four, lies closer to parallel spins, at +0.3 meV per Cr with the full k-points, but isn't counted as the best other state. The gap depends on the order: in r²SCAN and on the same k-points, another state, with opposed spins and no net moment, has a gap that is 0.15 eV wider. In the rougher runs, an opposed order at +2.3 meV per Cr has a gap in r²SCAN that is 0.58 eV wider than parallel spins'. The list leaves out further states, from +1.9 up.", "Without a U, the gap in r²SCAN of a compound with moments on an open d shell can be several times too narrow."]}}